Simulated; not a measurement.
{"property": "ideal shear strength", "host": "RuSi", "host_structure": "B2", "load": "shear on (1 1 0) along [1 -1 0]", "series": ["Ideal strengths of B2 RuSi", "The ideal strength of B2 crystals in shear on (1 1 0) along [1 -1 0]"], "definition": "The crystal's (1 1 0) planes, whose normal is z, are sheared evenly towards [1 -1 0], which is x, with its atoms and the other five stresses relaxed. The ideal strength is the first peak of the true stress against the engineering strain, along a path that keeps the cell's periodicity and the symmetry that the load leaves. It is an upper bound for a crystal with no defects, and real ones usually fail far below it.", "method": "r²SCAN, PBEsol and RPBE each relaxed the crystal and followed its own path, in VASP 6.6.1 (a patched build), in a cell of 2 atoms with 6,750 k-points and Methfessel–Paxton smearing of 0.2 eV. All values are from plane waves to 600 eV and the PAW datasets Ru_sv_GW and Si. Stresses were corrected for the basis's Pulay stress. An optimiser of ours relaxed whatever the load's symmetry leaves free, until what was left should change the stress by about 1% or 0.02 GPa, though a point, even the peak, can be some 6% high where the crystal is about to give way. The highest point was then nudged, within that symmetry, and relaxed again more tightly. A fall of under 2% or 0.12 GPa isn't counted as a peak. The peak is the highest calculated point, so its strain can be off by half a step, and its stress can be about 2% low. The runs had no spin, and at the highest stress a start from parallel moments found no lower state. r²SCAN's path was tested near its highest stress, and further back if it was unstable there. The test took the phonons by finite displacements (Phonopy), at the 16 wavevectors of a supercell of 32 atoms with 160 k-points, and long waves in every direction from the elastic constants under that stress. It misses instabilities at other wavevectors, and any that has healed by that strain. Wavevectors are in the conventional cell's reciprocal vectors. There is no spin–orbit coupling, zero-point motion or temperature.", "known_errors": "On the cases calculated so far, the main method missed its check against published measurements, most of them taken from abstracts or at second hand: a crystal's lowest limit in shear differed from the stress at an indenter's first pop-in by 38% (1.9 GPa) at the median of 22 crystals, and was the higher in 12, and the order was right in 83% of the pairs whose measurements differ by over 30%. In a sample of cases, a finer k-mesh with less smearing moved most peaks by under 1%, but several metals' by up to 7%. Where a curve pauses, the mesh can also decide whether that pause counts as the first peak, and so change the value severalfold. Single points in a second code, our DFT code, on the same structures gave most peak stresses within 2%, and all over 1 GPa within 6%. A metal's first slope is less certain than its peak. ", "peak_stress_GPa": {"r2SCAN": 21.9, "PBEsol": 20.4, "RPBE": 18.7}, "agreement": "The methods span 3.2 GPa, or 16% of their mean size.", "strain_at_the_peak_percent": {"r2SCAN": 15.9, "PBEsol": 14.0, "RPBE": 15.1}, "how_the_path_ends": {"r2SCAN, PBEsol and RPBE": "The stress passes through a smooth peak."}, "earlier_instability": "In r²SCAN the path becomes unstable at about 12.0% strain and 19.9 GPa, which is 91% of its highest stress, by a soft phonon at q = (0, 0.5, 0.5). Beyond that the crystal would leave this path. It may fail there, or turn into a less symmetric form that carries more, which wasn't followed.", "peak_stress_over_modulus_under_this_load_r2SCAN": 0.11, "unstrained_crystal": {"space_group": "Pm-3m (221)", "conventional_cell_to_which_the_indices_refer": {"r2SCAN": {"a_ang": 2.913}, "PBEsol": {"a_ang": 2.911}, "RPBE": {"a_ang": 2.948}}, "modulus_under_this_load_from_the_elastic_constants_r2SCAN_GPa": 198, "the_same_from_a_parabola_through_the_path's_first_three_points_r2SCAN_GPa": 198, "structure_r2SCAN": {"cell_ang": [[2.06, 0.0, 2.06], [-2.06, 0.0, 2.06], [0.0, -2.913, 0.0]], "atoms_ang": ["Ru 0.000 0.000 0.000", "Si 0.000 -1.457 2.060"]}}, "path_r2SCAN": {"columns": ["strain_percent", "stress_GPa", "energy_meV_per_atom", "volume_change_percent", "strain_along_z_percent", "the_Ru–Ru_bond_that_stretches_most_ang"], "rows": ["0.0 | 0.0 | 0.0 | 0.0 | 0.0 | 2.913", "1.4 | 2.77 | 1.5 | 0.0 | 0.0 | 2.934", "3.5 | 6.92 | 9.3 | 0.1 | 0.2 | 2.966", "7.0 | 13.7 | 37.3 | 0.3 | 0.7 | 3.023", "10.5 | 18.7 | 81.7 | 0.6 | 1.6 | 3.085", "14.0 | 21.5 | 135.9 | 1.1 | 2.9 | 3.153", "15.9 | 21.9 | 167.7 | 1.3 | 3.6 | 3.194", "17.5 | 21.6 | 192.9 | 1.6 | 4.2 | 3.228", "19.2 | 21.0 | 220.2 | 1.8 | 4.8 | 3.266", "21.0 | 20.2 | 246.6 | 2.1 | 5.4 | 3.305"]}, "tests_of_stability_r2SCAN": {"columns": ["strain_percent", "lowest_phonon", "stiffness_of_the_softest_long_wave_GPa"], "rows": ["7.0 | 3.21 THz at q = (0, 0, 0.5) | 67.5", "10.5 | 2.04 THz at q = (0, 0.5, 0.5) | 58.6", "14.0 | 2.41i THz at q = (0, 0.5, 0.5) | 38.3"]}, "path_PBEsol_strain_percent_and_stress_GPa": "0.0 0.0; 1.4 2.69; 3.5 6.74; 7.0 13.4; 10.5 18.2; 12.2 19.7; 14.0 20.4; 15.0 20.3; 17.5 19.8", "path_RPBE_strain_percent_and_stress_GPa": "0.0 0.0; 1.4 2.46; 3.5 6.13; 7.0 12.1; 10.5 16.7; 12.2 18.0; 14.0 18.7; 15.1 18.7; 17.5 18.2", "at_the_highest_stress_r2SCAN": {"space_group": "P2/m (10)", "stresses_xx_yy_zz_yz_xz_xy_GPa_tension_positive": [-0.02, -0.02, -0.01, 0.0, 21.9, 0.0], "bonds_in_the_cell_with_their_lengths_unstrained_and_here_ang": ["1 Ru–Ru: 2.91 to 3.19", "1 Si–Si: 2.91 to 3.19", "4 Ru–Si: 2.52 to 2.59", "4 Ru–Si: 2.52 to 2.50", "1 Ru–Ru: 2.91 to 2.87", "1 Si–Si: 2.91 to 2.87", "1 Ru–Ru: 2.91 to 2.74", "1 Si–Si: 2.91 to 2.74"], "structure": {"cell_ang": [[2.376, 0.0, 2.135], [-1.719, 0.0, 2.135], [0.0, -2.867, 0.0]], "atoms_ang": ["Ru 0.000 0.000 0.000", "Si 0.328 -1.433 2.135"]}}, "run_times": ["r²SCAN relaxation of the crystal, in VASP (2 atoms): 210 s on 16 vCPUs (AMD EPYC).", "r²SCAN relaxations along the path, in VASP, 2 runs (2 atoms): 808 to 1,216 s each on 16 vCPUs (AMD EPYC).", "r²SCAN single point at the peak, and a trial of moments, in VASP (2 atoms): 434 s on 16 vCPUs (AMD EPYC).", "r²SCAN phonons and stiffness of the unstrained crystal, in VASP (32 atoms): 1,200 s on 32 vCPUs (AMD EPYC).", "r²SCAN phonons and stiffness of the strained crystal, in VASP, 3 runs (32 atoms): 4,933 to 6,256 s each on 32 vCPUs (AMD EPYC).", "PBEsol relaxation of the crystal, in VASP (2 atoms): 18 s on 16 vCPUs (AMD EPYC).", "PBEsol relaxations along the path, in VASP (2 atoms): 816 s on 16 vCPUs (AMD EPYC).", "RPBE relaxation of the crystal, in VASP (2 atoms): 32 s on 16 vCPUs (AMD EPYC).", "RPBE relaxations along the path, in VASP (2 atoms): 974 s on 16 vCPUs (AMD EPYC)."]}